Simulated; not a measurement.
{"formula": "Ba2ReO3N", "space_group": "Cmcm", "property": "Bader charges", "method": {"name": "r²SCAN, with Bader's analysis of the density", "program": "our DFT code", "known_error": "In our tests on over 100 crystals, our DFT code's and VASP's mean charges of an element differed by 0.01 e in the median, and by about 0.3 e at most, in perchlorates, where our DFT code's match a calculation with all the electrons."}, "notes": ["Sites are numbered by element in the order of the structure's list, and are given only where an element's atoms differ by 0.05 e or more.", "A Bader charge is not an oxidation state: in a salt it's usually smaller, and in an alloy it also counts how the atoms share the space.", "Our own script averages the atoms' charges, and gives any maximum of the density on a bond between two like atoms of a non-metal or metalloid to those atoms.", "Electrons between the atoms, as in an electride, count as an atom's unless the density has a maximum there.", "The values leave out spin–orbit coupling.", "The remaining notes are on the crystal's structure and ground state.", "Without a U, r²SCAN can turn an insulating oxide or halide with moments into a metal.", "r²SCAN can give a metal moments that are too large, or that the real one lacks, and can choose the wrong order."], "caution": "The crystal's structure or ground state is in some doubt; see the notes after the results.", "structure": {"cell": {"a": 13.629, "b": 5.638, "c": 5.602}, "sites": [["Ba", "8g", 0.1474, 0.2361, 0.25], ["Re", "4c", 0, 0.721, 0.25], ["O", "4a", 0, 0, 0], ["O", "8g", 0.1521, 0.7494, 0.25], ["N", "4b", 0, 0.5, 0]], "relaxed_in": "r²SCAN", "starting_structure": "a guess, made by putting other elements into another crystal's structure, and relaxing or resizing it with learned potentials"}, "values": {"mean_charges_e": {"Ba": 1.52, "Re": 2.22, "O": -1.33, "N": -1.29}, "charges_of_unlike_sites_e": {"O1": -1.29, "O2": -1.34}, "mean_basin_volumes_Å3": {"Ba": 22.6, "Re": 10.7, "O": 13.5, "N": 11.2}}, "ground_state": {"method": "r²SCAN", "program": "our DFT code", "energy_above_hull_meV_per_atom": 0, "magnetic_order": "ferromagnetic", "kind_of_order_is_decided_in_this_method": false}, "notes_on_the_results": {"notes": ["The remaining notes are on the crystal's structure and ground state.", "The magnetic order is undecided, since the lowest states are too close to rank with confidence."]}, "run_times": {"this_property": ["Our DFT code, r²SCAN single point with Bader charges (14 atoms, 576 k-points, spin-polarised): 61 s on 16 vCPUs (Intel Xeon)."]}}